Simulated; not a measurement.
{"formula": "Y5Mo2C7", "space_group": "Cmmm", "property": "plasma frequency and Fermi velocity", "method": {"name": "r²SCAN", "program": "The DFT code and BoltzTraP2 26.3.1", "known_error": "In our tests on 28 metals, its plasma frequencies missed the measured ones by 13% in the median and were mostly too high, most of all in the magnets Fe and FeSn, at 1.7 and 2.6 times the measured."}, "notes": ["BoltzTraP2 interpolated the bands from 1148 irreducible k-points. The sums over the Fermi surface are at 300 K, without spin–orbit coupling. The plasma frequency is Drude's, unscreened. All electrons are taken to have one mean free path λ, which isn't calculated. Correlations that make electrons heavier are left out."], "structure": {"cell": {"a": 8.064, "b": 14.784, "c": 3.431}, "sites": [["Y", "2a", 0, 0, 0], ["Y", "8q", 0.2031, 0.3707, 0.5], ["Mo", "4i", 0, 0.2123, 0], ["C", "2b", 0.5, 0, 0], ["C", "4e", 0.25, 0.25, 0], ["C", "4g", 0.3331, 0, 0], ["C", "4j", 0, 0.125, 0.5]], "relaxed_in": "r²SCAN", "starting_structure": "a guess, made by putting other elements into another crystal's structure, and relaxing or resizing it with learned potentials"}, "values": {"plasma_frequency_eV": 2.36, "rms_fermi_velocity_1e5_m_per_s": 3.56, "resistivity_times_mean_free_path_1e-16_ohm_m2": 35.2, "lowest_plasma_frequency_eV": 1.33, "highest_plasma_frequency_eV": 3.02, "resistivity_times_mean_free_path_along_best_axis_1e-16_ohm_m2": 21.8, "resistivity_times_mean_free_path_along_worst_axis_1e-16_ohm_m2": 90.5}, "ground_state": {"method": "r²SCAN", "program": "dft", "energy_above_hull_meV_per_atom": 0, "magnetic_order": "none"}, "notes_on_the_results": {"notes": ["The plasma frequency is 3.02 eV along a, 2.42 along c and 1.33 along b, with a root mean square of 2.36. On their own k-mesh, these sums have 0.25 states per eV and atom at the Fermi level.", "The resistivity times λ is 21.8 × 10⁻¹⁶ Ω m² along a, 35.2 along c and 90.5 along b, with a harmonic mean of 35.2."]}, "run_times": {"this_property": ["r²SCAN single point with band energies, 7 runs (14 atoms, 216 k-points): from 6 s (bands at 72 k-points) to 24 s (bands at 1,148 k-points) on 16 vCPUs (AMD EPYC), summing to 95 s.", "BoltzTraP2, band interpolation and Boltzmann transport, 4 runs (14 atoms, 4 bands): from 3 s (72 irreducible k-points) to 7 s (1,148 irreducible k-points) on 4 vCPUs (AMD EPYC), summing to 17 s.", "Together these used 26 vCPU-minutes."]}}